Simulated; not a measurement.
{"series": "Solutes and the host's own atoms diffusing along the Σ5 (310)[001] symmetric tilt boundary of Ni (fcc)", "what_changes": "the moving element", "about": "These values are gathered from the members' own records, and the series may have further members that aren't given here. A pair of members is compared in the methods that have both. The methods disagree on it if two put it in opposite orders, each by more than any stated margin, and it's otherwise too close to tell if one is within that margin. Signs are counted likewise. A percentage is null where the mean size is within the margin. Agreement between methods doesn't show that they're right.", "quantities": [{"quantity": "activation energy in the easiest direction, in eV", "methods_and_checks": ["Each activation energy counts from the lowest state in its own cell, so a boundary that binds the mover can have a higher one than the crystal and still carry more. H, B, C, N and O were made to travel only as interstitials. This sort missed its lab check, of activation energies in metals. Differences between guests in one metal were off by 0.41 eV, or 148% of their measured size. Differences between metals' self-diffusion were off by 0.50 eV, or 54% of their measured size. Most guests' measurements are of the triple product, which includes segregation, and were compared with the route's top over the guest in the perfect crystal. The median of three of our higher-energy boundaries stood for a polycrystal. Each was taken in its easiest direction, though a real polycrystal needs the harder ones too."], "members": [{"member": "H"}, {"member": "B"}, {"member": "C"}, {"member": "P"}, {"member": "S"}, {"member": "Cr"}, {"member": "Ni's own atoms"}, {"member": "Cu"}, {"member": "Ag"}, {"member": "In"}, {"member": "Sn"}, {"member": "Pt"}, {"member": "Au"}]}, {"quantity": "segregation energy of the lowest state, in eV (negative where it's bound)", "methods_and_checks": ["Each activation energy counts from the lowest state in its own cell, so a boundary that binds the mover can have a higher one than the crystal and still carry more. H, B, C, N and O were made to travel only as interstitials. This sort missed its lab check, of activation energies in metals. Differences between guests in one metal were off by 0.41 eV, or 148% of their measured size. Differences between metals' self-diffusion were off by 0.50 eV, or 54% of their measured size. Most guests' measurements are of the triple product, which includes segregation, and were compared with the route's top over the guest in the perfect crystal. The median of three of our higher-energy boundaries stood for a polycrystal. Each was taken in its easiest direction, though a real polycrystal needs the harder ones too."], "members": [{"member": "H"}, {"member": "B"}, {"member": "C"}, {"member": "P"}, {"member": "S"}, {"member": "Cr"}, {"member": "Cu"}, {"member": "Ag"}, {"member": "In"}, {"member": "Sn"}, {"member": "Pt"}, {"member": "Au"}]}, {"quantity": "activation energy in the easiest direction less the perfect crystal's, in eV", "methods_and_checks": ["Each activation energy counts from the lowest state in its own cell, so a boundary that binds the mover can have a higher one than the crystal and still carry more. H, B, C, N and O were made to travel only as interstitials. This sort missed its lab check, of activation energies in metals. Differences between guests in one metal were off by 0.41 eV, or 148% of their measured size. Differences between metals' self-diffusion were off by 0.50 eV, or 54% of their measured size. Most guests' measurements are of the triple product, which includes segregation, and were compared with the route's top over the guest in the perfect crystal. The median of three of our higher-energy boundaries stood for a polycrystal. Each was taken in its easiest direction, though a real polycrystal needs the harder ones too."], "members": [{"member": "H"}, {"member": "B"}, {"member": "C"}, {"member": "P"}, {"member": "S"}, {"member": "Cr"}, {"member": "Ni's own atoms"}, {"member": "Cu"}, {"member": "Ag"}, {"member": "In"}, {"member": "Sn"}, {"member": "Pt"}, {"member": "Au"}]}, {"quantity": "activation energy of that mover's dilute flux in the easiest direction less the perfect crystal's, in eV (with the segregation energy counted)", "methods_and_checks": ["Each activation energy counts from the lowest state in its own cell, so a boundary that binds the mover can have a higher one than the crystal and still carry more. H, B, C, N and O were made to travel only as interstitials. This sort missed its lab check, of activation energies in metals. Differences between guests in one metal were off by 0.41 eV, or 148% of their measured size. Differences between metals' self-diffusion were off by 0.50 eV, or 54% of their measured size. Most guests' measurements are of the triple product, which includes segregation, and were compared with the route's top over the guest in the perfect crystal. The median of three of our higher-energy boundaries stood for a polycrystal. Each was taken in its easiest direction, though a real polycrystal needs the harder ones too."], "members": [{"member": "H"}, {"member": "B"}, {"member": "C"}, {"member": "P"}, {"member": "S"}, {"member": "Cr"}, {"member": "Cu"}, {"member": "Ag"}, {"member": "In"}, {"member": "Sn"}, {"member": "Pt"}, {"member": "Au"}]}]}